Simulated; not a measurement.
{"title": "V dissolved in NbO-type WN", "series": ["Guests in NbO-type WN, between the sites", "Guests in NbO-type WN, on the W site", "V in conducting nitrides, between the sites", "V in conducting nitrides, on a metal's site"], "method": "Plane-wave PAW DFT in our DFT code, in a neutral periodic cell of the ideal crystal, of fixed size, at 0 K, with no zero-point energy or spin–orbit coupling. The learned potentials PET-MAD-S 1.6 and PET-OMat-S 1.0 proposed starting structures, and give none of the values. r²SCAN relaxed them with quicker settings: a 2×2×2 k-mesh, a smearing of 0.2 eV, coarser grids, larger cores for a host's late metals, and plane waves that fade out around 390 eV. r²SCAN's energies are single points at those structures, on a 6×6×6 mesh (interpolated from a coarser one) with that cutoff at 510 eV and a search for lower electronic and magnetic states, and are extrapolated from a smearing of 0.1 eV to none. PBEsol, RPBE and optB86b-vdW gave single points on the coarse mesh, with spin only where r²SCAN has moments and with those structures stretched to each one's own lattice, and take r²SCAN's correction for the mesh.", "definitions": "A solution energy is that of putting one guest atom in the crystal, and is positive where that costs energy. The guest comes from body-centred cubic V. A removed host atom goes to a reservoir at either of two limits. Each is where the host meets that pure element (body-centred cubic W; N₂ gas) or, if that comes first, where the other element's vacancies cost nothing. Each method has its own limits, which are named as in r²SCAN. These are outer bounds, which ignore antisites, the host's other compounds and any that the guest would form. A relaxation volume is by how much the defect would swell a free crystal, from the cell's pressure. The strain energy is roughly what that swelling would take off the solution energy, and hasn't been taken off. A route's highest saddle includes the making of any vacancy, and so is its activation energy in equilibrium, along its easiest direction. Routes and sites that aren't listed aren't compared, and may be lower.", "known_errors": "These solution energies haven't been checked against measurements. Interstitials' barriers in compounds haven't been checked against measurements. In tests, a final mesh 1.6 times as dense moved 9 solution energies by 0.03 eV on average (0.9% of their size, and 0.06 eV at most). Cells of twice the size moved 15 solution energies by 0.05 eV on average (1.4% of their size, and 0.19 eV at most). VASP in our DFT code's place moved 9 solution energies by 0.01 eV on average (0.3% of their size, and 0.03 eV at most).", "doubts": ["Some of these results are doubtful; see the notes after them."], "host": {"name": "NbO-type WN", "structure": "NbO type, which is rock salt with ordered vacancies on a quarter of both sites", "space_group": "Pm-3m (221)", "r²SCAN lattice constants, Å": [4.101, 4.101, 4.101], "r²SCAN bulk modulus, GPa": 371, "supercell": "96 sites, at least 11.6 Å from their images", "formation energy, eV per atom": {"r²SCAN": -0.48, "PBEsol": -0.55, "RPBE": -0.24, "optB86b-vdW": -0.54}, "r²SCAN mean Bader charges, e": {"W": 1.51, "N": -1.51}, "r²SCAN chemical potentials, in eV from the pure elements'": {"W-rich": {"W": 0.0, "N": -0.96}, "N-rich": {"W": -0.96, "N": 0.0}}}, "sites": {"on the W site": {"solution energy, eV": {"against pure W": {"r²SCAN": -0.71, "PBEsol": -0.61, "RPBE": -0.63, "optB86b-vdW": -0.63}, "W-rich": {"r²SCAN": -0.71, "PBEsol": -0.61, "RPBE": -0.63, "optB86b-vdW": -0.63}, "N-rich": {"r²SCAN": -1.67, "PBEsol": -1.7, "RPBE": -1.1, "optB86b-vdW": -1.72}}, "agreement": "r²SCAN, PBEsol, RPBE and optB86b-vdW put its value against pure W from -0.71 to -0.61 eV, a spread of 14% of r²SCAN's value.", "in r²SCAN": {"guest's nearest atoms' distances, Å": {"N": [2.02, 2.02, 2.02, 2.02]}, "guest's Bader charge, e": 1.47, "guest's Bader volume, Å³": 8.7, "guest's moment, μB": 0.0, "relaxation volume, Å³": -3.0, "those distances in the perfect crystal, Å": {"N": [2.05, 2.05, 2.05, 2.05]}, "guest's distance from the site, Å": 0.0, "largest move of a host atom, Å": 0.03, "strain energy of the fixed cell, eV": 0.01, "atoms around the guest (x y z from it, Å)": "N 2.02 0.00 0.00; N 0.00 0.00 -2.02; N 0.00 0.00 2.02; N -2.02 0.00 0.00; W 2.04 -2.02 0.00; W 2.04 2.02 0.00; W -2.05 -2.02 0.00; W 0.00 -2.02 -2.05; W -2.05 2.02 0.00; W 0.00 -2.02 2.05; W 0.00 2.02 -2.05; W 0.00 2.02 2.05"}}, "added, as an interstitial": {"solution energy, eV": {"r²SCAN": -1.7, "PBEsol": -1.75, "RPBE": -1.26, "optB86b-vdW": -1.66}, "agreement": "r²SCAN, PBEsol, RPBE and optB86b-vdW put it from -1.75 to -1.26 eV, a spread of 29% of r²SCAN's value.", "in r²SCAN": {"form": "The guest lies off the sites, 2.05 Å from the nearest.", "guest's nearest atoms' distances, Å": {"N": [2.07, 2.07, 2.07, 2.07, 2.08, 2.08]}, "guest's Bader charge, e": 1.57, "guest's Bader volume, Å³": 7.3, "guest's moment, μB": 1.35, "relaxation volume, Å³": 6.6, "guest's moment in the other methods, μB": {"PBEsol": 0.0, "RPBE": 0.51, "optB86b-vdW": 0.0}, "atoms around the guest (x y z from it, Å)": "N 2.07 0.00 0.00; N 0.00 2.07 0.00; N -2.07 0.00 0.00; N 0.00 -2.07 0.00; N 0.00 0.00 -2.08; N 0.00 0.00 2.08; W -2.04 0.00 -2.08; W 0.00 2.04 2.08; W 0.00 -2.04 2.08; W 2.04 0.00 -2.08; W 2.09 2.09 0.00; W 2.09 -2.09 0.00; W -2.10 2.10 0.00; W -2.10 -2.10 0.00; W 0.00 2.13 -2.09; W 2.13 0.00 2.09; W -2.13 0.00 2.09; W 0.00 -2.13 -2.09", "strain energy of the fixed cell, eV": 0.05}}}, "compared": {"W-rich": {"lowest of these sites": {"r²SCAN": "interstitial", "PBEsol": "interstitial", "RPBE": "interstitial", "optB86b-vdW": "interstitial"}, "each route's highest saddle over the guest on its lowest site, eV": {"as an interstitial": {"r²SCAN": 6.79, "PBEsol": 6.69, "RPBE": 6.25, "optB86b-vdW": 6.55}}}, "N-rich": {"lowest of these sites": {"r²SCAN": "interstitial", "PBEsol": "interstitial", "RPBE": "interstitial", "optB86b-vdW": "W site"}, "each route's highest saddle over the guest on its lowest site, eV": {"as an interstitial": {"r²SCAN": 6.79, "PBEsol": 6.69, "RPBE": 6.25, "optB86b-vdW": 6.61}}}}, "notes_on_the_results": {"doubts": ["The route as an interstitial has doubts, which its own record lists."]}, "run_times": ["r²SCAN relaxation of the perfect supercell, in our DFT code (96 atoms): 46 s on 16 vCPUs (AMD EPYC).", "r²SCAN single points at the full cutoff, on the fine mesh with a search for lower electronic states, and on the coarse mesh, in our DFT code (96 atoms): 579 s on 16 vCPUs (AMD EPYC).", "single points in PBEsol, RPBE, optB86b-vdW, in our DFT code (96 atoms): 85 s on 8 vCPUs (AMD EPYC).", "relaxations of a reference crystal or molecule in each functional, in our DFT code, 8 runs (1 to 6 atoms): 8 to 15 s each on 8 vCPUs (AMD EPYC).", "a search for single sites' forms with the learned potential PET-OMat-S 1.0, which only proposes structures (96 atoms): 67 s on 4 vCPUs (AMD EPYC).", "r²SCAN relaxations of one site, in our DFT code (96 atoms): 140 s on 8 vCPUs (AMD EPYC 9755).", "r²SCAN single points at the full cutoff, on the fine mesh with a search for lower electronic states, and on the coarse mesh, in our DFT code, 4 runs (96 to 97 atoms): 24 to 35 s each on one H100.", "single points in PBEsol, RPBE, optB86b-vdW, in our DFT code, 2 runs (96 to 97 atoms): 13 to 58 s each on one H100.", "a search for forms and paths with the learned potential PET-OMat-S 1.0, which only proposes structures, 2 runs (97 atoms): 594 to 1,569 s each on 8 vCPUs (AMD EPYC, Intel Xeon).", "a stretch of the search for the lowest path, which is many r²SCAN relaxations and elastic bands, in our DFT code, 3 runs (97 atoms): 273 to 1,128 s each on one H100.", "a search for forms and paths with the learned potential PET-MAD-S 1.6, which only proposes structures (97 atoms): 2,514 s on 8 vCPUs (Intel Xeon)."]}